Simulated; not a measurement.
{"series": "Thermal ALD from Mo((CH3)3CN)2(N(CH3)2)2 and NH3", "what_changes": "the film or its face", "about": "These values are gathered from the members' own records, and the series may have further members that aren't given here. A pair of members is compared in the methods that have both. The methods disagree on it if two put it in opposite orders, each by more than any stated margin, and it's otherwise too close to tell if one is within that margin. Signs are counted likewise. A percentage is null where the mean size is within the margin. Agreement between methods doesn't show that they're right.", "quantities": [{"quantity": "the lowest temperature at which one dose of the precursor by itself leaves a C atom a nm² in broken ligands, in K", "methods_and_checks": ["Our own mean-field simulations of thermal ALD on one face of the film, every 25 °C from 50 to 650 °C, with rate constants from plane-wave DFT: rev-vdW-DF2's structures and vibrations, and each functional's single points. Doses are 10 Pa of the precursor for 2 s and 100 Pa of each co-reactant for 10 s. optB88-vdW is close kin to rev-vdW-DF2, and RPBE has no dispersion, which can give a molecule a false barrier to landing. The model has only the film's own surface and buries free carbon only where a quantity says so, so it can miss the decomposition that ends a real window. It assumes that by-products never return, so that an uphill cycle can run, that a dose of Si or B limits itself, and that just one layer of a compound film can react in a cycle, and mixes freely. It also assumes that H and a co-reactant's own species don't crowd the precursor's, though in DFT's layers they do. Many windows rest on that, so a note gives rev-vdW-DF2's value with shared crowding where it differs. Each cycle has its own list of steps, whose choice can change a carbon-bearing precursor's growth hundreds of times, and decide whether there is any. A full layer can jam, since a step's products need their whole size in it, which can give a false lack of growth. Growth can be very sensitive to those sizes: making one residue 7% smaller cut one cycle's a hundredfold, and giving fragments that differ only in H their own sizes, in place of one, moved some onsets by over 200 K, in several functionals alike. Growth counts as the film's where it's near its composition, the precursor doesn't go on depositing with its residues, and no one foreign solid stays favoured, with over one atom a nm² of its foreign elements on the face, through all the doses (in unlimited growth, the precursor's) of the last cycle, or of most of the last ones where they swing. One usually is after some dose, so a real film may be impure. Growth doesn't count as self-limited where a longer dose of the precursor, or of a co-reactant with Al or Zn, was found to raise the deposit steeply, to several layers. All four functionals put every checked deposition from a halide, a carbonyl or RuO4 too far uphill, by about half of its enthalpy's mean size, so a lack of growth, or etching, may be false even where they agree. This model missed our pass mark against published processes (70% of each outcome right, and temperatures within 50 K, better than guessing their median and 75% in order). So did an earlier version, whose cases guided its changes. It ran at its own doses, on flat faces, and is fitted to no case, but wasn't built blind to any. Growth counted, self-limited or not, at any temperature that the paper tried, unless one foreign solid stayed favoured. The figures are rev-vdW-DF2's. Its new cases are too few for a pass. Of 6 processes that grew the metal, it grew it in 3, but all of those are just old cases with one more dose. In 6 that grew an oxide or a nitride, it grew no metal, but nothing else either. For 7 precursors, its temperatures of decomposition were a mean 219 K from the published ones (42% of the absolute temperature; +162 K with its sign), or 120 K (23%; +40 K) if their carbon can become graphite, against 85 K for guessing their median. Many of the published ones are only upper bounds, and one is disputed. On the old cases, which are no test of the changes, it grew the metal in 19 of the 24 that did (RPBE in 4, and rev-vdW-DF2 in 2 if every adsorbate crowds every other), and wrongly in 3 of the 11 that didn't. It was off by 78 K (16%; +58 K) in 18 lowest reported temperatures of growth, against 47 K for guessing, and by 267 K (50%; +255 K) in 8 of decomposition, or 126 K (24%; +37 K) with graphite, against 86 K. Temperatures outside 50 to 650 °C count as those ends, and without graphite 9 of the 15 precursors didn't decompose below 650 °C. Most of the processes that grew the metal burn the ligands of Ru, Rh or Ir, and none confirms the model's growth from a chloride, or of a silicide or an aluminide. The model also missed our pass mark on published processes for Co, Cu, Ni, Pt, W and four nitrides, with no silicide or aluminide among them. They were listed beforehand, but the model was then changed after runs on closely related cycles, and a few weren't calculated. In rev-vdW-DF2 it grew the metal in 13 of 15 that did (7 if every adsorbate crowds every other, and 4 in RPBE), though two of those were only a Cu precursor's own decomposition. The count stayed at 13 until more of nitrogen's steps were added, which made it 14, but that came after these results had been seen, so the gain is no test. It grew the metal in just 2 of 12 more that had been set aside as poorer tests. It grew a conducting nitride in 2 of 10 that did, and only from 450 °C. Of 28 that gave an oxide, another nitride or nothing, it wrongly grew the conductor in 11 (4 with that crowding), and nothing in 14. With O₂ or O₃ as the only co-reactant, all 12 processes of Co, Cu, Ni and W really gave oxides, but it gave the metal in 7. It was off by a mean 122 K (23% of the absolute temperature; +89 K with its sign) in 11 lowest reported temperatures of growth, most of all on the nitrides, against 79 K for guessing their median. In 11 temperatures of decomposition, many only bounds and none on Cu or Ni, it was off by 264 K (51%; +264 K), or 135 K (26%; +84 K) with graphite, against 66 K. Those figures count as 650 °C the 2 that didn't grow below that, and the 7 that didn't decompose (1 with graphite)."], "members": [{"member": "Mo(110)", "note": "None up to 923 K in RPBE. Perhaps lower in rev-vdW-DF2, r²SCAN+rVV10 and optB88-vdW. The precursor's carbon has no sink in the model's main runs, so any that stays shuts the face, and limits the growth by assumption. A lack of deposition by the precursor alone, or a window's upper end, is therefore no sign that it's stable. In the other limit, if its carbon can also become graphite with no barrier, which may be too easy, the precursor alone first goes on depositing at 550 °C in rev-vdW-DF2. Only bare C atoms and chains become graphite, so any other fragments can jam the face, and delay that by over 100 K. Near or below the simulated amounts of C*, DFT's layers rebuild the face or react, so their saturation is unsure, and a real face may go on reacting.", "rev-vdW-DF2": 323.0, "r²SCAN+rVV10": 323.0, "optB88-vdW": 323.0}, {"member": "Mo(111)", "note": "None up to 923 K in RPBE. Perhaps lower in rev-vdW-DF2, r²SCAN+rVV10 and optB88-vdW. The precursor's carbon has no sink in the model's main runs, so any that stays shuts the face, and limits the growth by assumption. A lack of deposition by the precursor alone, or a window's upper end, is therefore no sign that it's stable. In the other limit, if its carbon can also become graphite with no barrier, which may be too easy, the precursor alone first goes on depositing at 225 °C in rev-vdW-DF2. Only bare C atoms and chains become graphite, so any other fragments can jam the face, and delay that by over 100 K. Near or below the simulated amounts of N*, DFT's layers rebuild the face or react, so their saturation is unsure, and a real face may go on reacting.", "rev-vdW-DF2": 323.0, "r²SCAN+rVV10": 323.0, "optB88-vdW": 323.0}, {"member": "Mo(321)", "note": "Perhaps lower in rev-vdW-DF2, r²SCAN+rVV10, optB88-vdW and RPBE. In the model all sites are alike, and each fragment and top has the best place that was found, so on this face every site can act as the step's edge, and the terraces have no paths of their own. The precursor's carbon has no sink in the model's main runs, so any that stays shuts the face, and limits the growth by assumption. A lack of deposition by the precursor alone, or a window's upper end, is therefore no sign that it's stable. In the other limit, if its carbon can also become graphite with no barrier, which may be too easy, the precursor alone first goes on depositing at 325 °C in rev-vdW-DF2. Only bare C atoms and chains become graphite, so any other fragments can jam the face, and delay that by over 100 K. Near or below the simulated amounts of C* and N*, DFT's layers rebuild the face or react, so their saturation is unsure, and a real face may go on reacting.", "rev-vdW-DF2": 323.0, "r²SCAN+rVV10": 323.0, "optB88-vdW": 323.0, "RPBE": 323.0}, {"member": "β-Mo₂N(001)", "note": "None up to 923 K in RPBE. Perhaps lower in rev-vdW-DF2, r²SCAN+rVV10 and optB88-vdW. On a nitride the model has only some of the states through which a real cycle may run, and the metal has to lose its halogens and organic ligands before it joins the film. That can decide the outcome, so a lack of growth may be false. The precursor's carbon has no sink in the model's main runs, so any that stays shuts the face, and limits the growth by assumption. A lack of deposition by the precursor alone, or a window's upper end, is therefore no sign that it's stable. In the other limit, if its carbon can also become graphite with no barrier, which may be too easy, the precursor alone first goes on depositing at 425 °C in rev-vdW-DF2. Only bare C atoms and chains become graphite, so any other fragments can jam the face, and delay that by over 100 K. Near or below the simulated amounts of C* and N*, DFT's layers rebuild the face or react, so their saturation is unsure, and a real face may go on reacting.", "rev-vdW-DF2": 323.0, "r²SCAN+rVV10": 323.0, "optB88-vdW": 323.0}], "agreement": {"margin": 25.0, "all methods but RPBE": {"on_each_member's_sign": {"agree": 4, "disagree": 0}, "on_each_pair's_order": {"agree": 0, "disagree": 0, "too_close_to_tell": 6}}, "all methods": {"on_each_member's_sign": {"agree": 4, "disagree": 0}, "on_each_pair's_order": {"agree": 0, "disagree": 0, "too_close_to_tell": 6}}, "r²SCAN+rVV10 against rev-vdW-DF2": {"on_each_member's_sign": {"agree": 4, "disagree": 0}, "on_each_pair's_order": {"agree": 0, "disagree": 0, "too_close_to_tell": 6}, "mean_difference": 0.0, "mean_absolute_difference_as_percent_of_the_mean_size": 0.0, "mean_absolute_difference_in_changes_between_members_as_percent_of_their_mean_size": null}, "optB88-vdW against rev-vdW-DF2": {"on_each_member's_sign": {"agree": 4, "disagree": 0}, "on_each_pair's_order": {"agree": 0, "disagree": 0, "too_close_to_tell": 6}, "mean_difference": 0.0, "mean_absolute_difference_as_percent_of_the_mean_size": 0.0, "mean_absolute_difference_in_changes_between_members_as_percent_of_their_mean_size": null}}}, {"quantity": "the lowest temperature at which the precursor by itself goes on depositing if its carbon can also become graphite with no barrier, in K", "methods_and_checks": ["Our own mean-field simulations of thermal ALD on one face of the film, every 25 °C from 50 to 650 °C, with rate constants from plane-wave DFT: rev-vdW-DF2's structures and vibrations, and each functional's single points. Doses are 10 Pa of the precursor for 2 s and 100 Pa of each co-reactant for 10 s. optB88-vdW is close kin to rev-vdW-DF2, and RPBE has no dispersion, which can give a molecule a false barrier to landing. The model has only the film's own surface and buries free carbon only where a quantity says so, so it can miss the decomposition that ends a real window. It assumes that by-products never return, so that an uphill cycle can run, that a dose of Si or B limits itself, and that just one layer of a compound film can react in a cycle, and mixes freely. It also assumes that H and a co-reactant's own species don't crowd the precursor's, though in DFT's layers they do. Many windows rest on that, so a note gives rev-vdW-DF2's value with shared crowding where it differs. Each cycle has its own list of steps, whose choice can change a carbon-bearing precursor's growth hundreds of times, and decide whether there is any. A full layer can jam, since a step's products need their whole size in it, which can give a false lack of growth. Growth can be very sensitive to those sizes: making one residue 7% smaller cut one cycle's a hundredfold, and giving fragments that differ only in H their own sizes, in place of one, moved some onsets by over 200 K, in several functionals alike. Growth counts as the film's where it's near its composition, the precursor doesn't go on depositing with its residues, and no one foreign solid stays favoured, with over one atom a nm² of its foreign elements on the face, through all the doses (in unlimited growth, the precursor's) of the last cycle, or of most of the last ones where they swing. One usually is after some dose, so a real film may be impure. Growth doesn't count as self-limited where a longer dose of the precursor, or of a co-reactant with Al or Zn, was found to raise the deposit steeply, to several layers. All four functionals put every checked deposition from a halide, a carbonyl or RuO4 too far uphill, by about half of its enthalpy's mean size, so a lack of growth, or etching, may be false even where they agree. This model missed our pass mark against published processes (70% of each outcome right, and temperatures within 50 K, better than guessing their median and 75% in order). So did an earlier version, whose cases guided its changes. It ran at its own doses, on flat faces, and is fitted to no case, but wasn't built blind to any. Growth counted, self-limited or not, at any temperature that the paper tried, unless one foreign solid stayed favoured. The figures are rev-vdW-DF2's. Its new cases are too few for a pass. Of 6 processes that grew the metal, it grew it in 3, but all of those are just old cases with one more dose. In 6 that grew an oxide or a nitride, it grew no metal, but nothing else either. For 7 precursors, its temperatures of decomposition were a mean 219 K from the published ones (42% of the absolute temperature; +162 K with its sign), or 120 K (23%; +40 K) if their carbon can become graphite, against 85 K for guessing their median. Many of the published ones are only upper bounds, and one is disputed. On the old cases, which are no test of the changes, it grew the metal in 19 of the 24 that did (RPBE in 4, and rev-vdW-DF2 in 2 if every adsorbate crowds every other), and wrongly in 3 of the 11 that didn't. It was off by 78 K (16%; +58 K) in 18 lowest reported temperatures of growth, against 47 K for guessing, and by 267 K (50%; +255 K) in 8 of decomposition, or 126 K (24%; +37 K) with graphite, against 86 K. Temperatures outside 50 to 650 °C count as those ends, and without graphite 9 of the 15 precursors didn't decompose below 650 °C. Most of the processes that grew the metal burn the ligands of Ru, Rh or Ir, and none confirms the model's growth from a chloride, or of a silicide or an aluminide. The model also missed our pass mark on published processes for Co, Cu, Ni, Pt, W and four nitrides, with no silicide or aluminide among them. They were listed beforehand, but the model was then changed after runs on closely related cycles, and a few weren't calculated. In rev-vdW-DF2 it grew the metal in 13 of 15 that did (7 if every adsorbate crowds every other, and 4 in RPBE), though two of those were only a Cu precursor's own decomposition. The count stayed at 13 until more of nitrogen's steps were added, which made it 14, but that came after these results had been seen, so the gain is no test. It grew the metal in just 2 of 12 more that had been set aside as poorer tests. It grew a conducting nitride in 2 of 10 that did, and only from 450 °C. Of 28 that gave an oxide, another nitride or nothing, it wrongly grew the conductor in 11 (4 with that crowding), and nothing in 14. With O₂ or O₃ as the only co-reactant, all 12 processes of Co, Cu, Ni and W really gave oxides, but it gave the metal in 7. It was off by a mean 122 K (23% of the absolute temperature; +89 K with its sign) in 11 lowest reported temperatures of growth, most of all on the nitrides, against 79 K for guessing their median. In 11 temperatures of decomposition, many only bounds and none on Cu or Ni, it was off by 264 K (51%; +264 K), or 135 K (26%; +84 K) with graphite, against 66 K. Those figures count as 650 °C the 2 that didn't grow below that, and the 7 that didn't decompose (1 with graphite)."], "members": [{"member": "Mo(110)", "note": "No temperature can be given in RPBE. The precursor's carbon has no sink in the model's main runs, so any that stays shuts the face, and limits the growth by assumption. A lack of deposition by the precursor alone, or a window's upper end, is therefore no sign that it's stable. In the other limit, if its carbon can also become graphite with no barrier, which may be too easy, the precursor alone first goes on depositing at 550 °C in rev-vdW-DF2. Only bare C atoms and chains become graphite, so any other fragments can jam the face, and delay that by over 100 K. Near or below the simulated amounts of C*, DFT's layers rebuild the face or react, so their saturation is unsure, and a real face may go on reacting.", "rev-vdW-DF2": 823.0, "r²SCAN+rVV10": 873.0, "optB88-vdW": 823.0}, {"member": "Mo(111)", "note": "No temperature can be given in RPBE. The precursor's carbon has no sink in the model's main runs, so any that stays shuts the face, and limits the growth by assumption. A lack of deposition by the precursor alone, or a window's upper end, is therefore no sign that it's stable. In the other limit, if its carbon can also become graphite with no barrier, which may be too easy, the precursor alone first goes on depositing at 225 °C in rev-vdW-DF2. Only bare C atoms and chains become graphite, so any other fragments can jam the face, and delay that by over 100 K. Near or below the simulated amounts of N*, DFT's layers rebuild the face or react, so their saturation is unsure, and a real face may go on reacting.", "rev-vdW-DF2": 498.0, "r²SCAN+rVV10": 523.0, "optB88-vdW": 523.0}, {"member": "Mo(321)", "note": "No temperature can be given in RPBE. With shared crowding, 573 K. In the model all sites are alike, and each fragment and top has the best place that was found, so on this face every site can act as the step's edge, and the terraces have no paths of their own. The precursor's carbon has no sink in the model's main runs, so any that stays shuts the face, and limits the growth by assumption. A lack of deposition by the precursor alone, or a window's upper end, is therefore no sign that it's stable. In the other limit, if its carbon can also become graphite with no barrier, which may be too easy, the precursor alone first goes on depositing at 325 °C in rev-vdW-DF2. Only bare C atoms and chains become graphite, so any other fragments can jam the face, and delay that by over 100 K. Near or below the simulated amounts of C* and N*, DFT's layers rebuild the face or react, so their saturation is unsure, and a real face may go on reacting.", "rev-vdW-DF2": 598.0, "r²SCAN+rVV10": 598.0, "optB88-vdW": 598.0}, {"member": "β-Mo₂N(001)", "note": "No temperature can be given in RPBE. With shared crowding, 873 K. On a nitride the model has only some of the states through which a real cycle may run, and the metal has to lose its halogens and organic ligands before it joins the film. That can decide the outcome, so a lack of growth may be false. The precursor's carbon has no sink in the model's main runs, so any that stays shuts the face, and limits the growth by assumption. A lack of deposition by the precursor alone, or a window's upper end, is therefore no sign that it's stable. In the other limit, if its carbon can also become graphite with no barrier, which may be too easy, the precursor alone first goes on depositing at 425 °C in rev-vdW-DF2. Only bare C atoms and chains become graphite, so any other fragments can jam the face, and delay that by over 100 K. Near or below the simulated amounts of C* and N*, DFT's layers rebuild the face or react, so their saturation is unsure, and a real face may go on reacting.", "rev-vdW-DF2": 698.0, "r²SCAN+rVV10": 723.0, "optB88-vdW": 698.0}], "agreement": {"margin": 25.0, "all methods": {"on_each_member's_sign": {"agree": 4, "disagree": 0}, "on_each_pair's_order": {"agree": 6, "disagree": 0}}, "r²SCAN+rVV10 against rev-vdW-DF2": {"on_each_member's_sign": {"agree": 4, "disagree": 0}, "on_each_pair's_order": {"agree": 6, "disagree": 0}, "mean_difference": 25.0, "mean_absolute_difference_as_percent_of_the_mean_size": 3.8, "mean_absolute_difference_in_changes_between_members_as_percent_of_their_mean_size": 14.0}, "optB88-vdW against rev-vdW-DF2": {"on_each_member's_sign": {"agree": 4, "disagree": 0}, "on_each_pair's_order": {"agree": 6, "disagree": 0}, "mean_difference": 6.25, "mean_absolute_difference_as_percent_of_the_mean_size": 1.0, "mean_absolute_difference_in_changes_between_members_as_percent_of_their_mean_size": 7.0}}}, {"quantity": "the width of the film's window of self-limited growth up to 400 °C, in K (25 for each temperature in it)", "methods_and_checks": ["Our own mean-field simulations of thermal ALD on one face of the film, every 25 °C from 50 to 650 °C, with rate constants from plane-wave DFT: rev-vdW-DF2's structures and vibrations, and each functional's single points. Doses are 10 Pa of the precursor for 2 s and 100 Pa of each co-reactant for 10 s. optB88-vdW is close kin to rev-vdW-DF2, and RPBE has no dispersion, which can give a molecule a false barrier to landing. The model has only the film's own surface and buries free carbon only where a quantity says so, so it can miss the decomposition that ends a real window. It assumes that by-products never return, so that an uphill cycle can run, that a dose of Si or B limits itself, and that just one layer of a compound film can react in a cycle, and mixes freely. It also assumes that H and a co-reactant's own species don't crowd the precursor's, though in DFT's layers they do. Many windows rest on that, so a note gives rev-vdW-DF2's value with shared crowding where it differs. Each cycle has its own list of steps, whose choice can change a carbon-bearing precursor's growth hundreds of times, and decide whether there is any. A full layer can jam, since a step's products need their whole size in it, which can give a false lack of growth. Growth can be very sensitive to those sizes: making one residue 7% smaller cut one cycle's a hundredfold, and giving fragments that differ only in H their own sizes, in place of one, moved some onsets by over 200 K, in several functionals alike. Growth counts as the film's where it's near its composition, the precursor doesn't go on depositing with its residues, and no one foreign solid stays favoured, with over one atom a nm² of its foreign elements on the face, through all the doses (in unlimited growth, the precursor's) of the last cycle, or of most of the last ones where they swing. One usually is after some dose, so a real film may be impure. Growth doesn't count as self-limited where a longer dose of the precursor, or of a co-reactant with Al or Zn, was found to raise the deposit steeply, to several layers. All four functionals put every checked deposition from a halide, a carbonyl or RuO4 too far uphill, by about half of its enthalpy's mean size, so a lack of growth, or etching, may be false even where they agree. This model missed our pass mark against published processes (70% of each outcome right, and temperatures within 50 K, better than guessing their median and 75% in order). So did an earlier version, whose cases guided its changes. It ran at its own doses, on flat faces, and is fitted to no case, but wasn't built blind to any. Growth counted, self-limited or not, at any temperature that the paper tried, unless one foreign solid stayed favoured. The figures are rev-vdW-DF2's. Its new cases are too few for a pass. Of 6 processes that grew the metal, it grew it in 3, but all of those are just old cases with one more dose. In 6 that grew an oxide or a nitride, it grew no metal, but nothing else either. For 7 precursors, its temperatures of decomposition were a mean 219 K from the published ones (42% of the absolute temperature; +162 K with its sign), or 120 K (23%; +40 K) if their carbon can become graphite, against 85 K for guessing their median. Many of the published ones are only upper bounds, and one is disputed. On the old cases, which are no test of the changes, it grew the metal in 19 of the 24 that did (RPBE in 4, and rev-vdW-DF2 in 2 if every adsorbate crowds every other), and wrongly in 3 of the 11 that didn't. It was off by 78 K (16%; +58 K) in 18 lowest reported temperatures of growth, against 47 K for guessing, and by 267 K (50%; +255 K) in 8 of decomposition, or 126 K (24%; +37 K) with graphite, against 86 K. Temperatures outside 50 to 650 °C count as those ends, and without graphite 9 of the 15 precursors didn't decompose below 650 °C. Most of the processes that grew the metal burn the ligands of Ru, Rh or Ir, and none confirms the model's growth from a chloride, or of a silicide or an aluminide. The model also missed our pass mark on published processes for Co, Cu, Ni, Pt, W and four nitrides, with no silicide or aluminide among them. They were listed beforehand, but the model was then changed after runs on closely related cycles, and a few weren't calculated. In rev-vdW-DF2 it grew the metal in 13 of 15 that did (7 if every adsorbate crowds every other, and 4 in RPBE), though two of those were only a Cu precursor's own decomposition. The count stayed at 13 until more of nitrogen's steps were added, which made it 14, but that came after these results had been seen, so the gain is no test. It grew the metal in just 2 of 12 more that had been set aside as poorer tests. It grew a conducting nitride in 2 of 10 that did, and only from 450 °C. Of 28 that gave an oxide, another nitride or nothing, it wrongly grew the conductor in 11 (4 with that crowding), and nothing in 14. With O₂ or O₃ as the only co-reactant, all 12 processes of Co, Cu, Ni and W really gave oxides, but it gave the metal in 7. It was off by a mean 122 K (23% of the absolute temperature; +89 K with its sign) in 11 lowest reported temperatures of growth, most of all on the nitrides, against 79 K for guessing their median. In 11 temperatures of decomposition, many only bounds and none on Cu or Ni, it was off by 264 K (51%; +264 K), or 135 K (26%; +84 K) with graphite, against 66 K. Those figures count as 650 °C the 2 that didn't grow below that, and the 7 that didn't decompose (1 with graphite)."], "members": [{"member": "Mo(110)", "note": "The precursor's carbon has no sink in the model's main runs, so any that stays shuts the face, and limits the growth by assumption. A lack of deposition by the precursor alone, or a window's upper end, is therefore no sign that it's stable. In the other limit, if its carbon can also become graphite with no barrier, which may be too easy, the precursor alone first goes on depositing at 550 °C in rev-vdW-DF2. Only bare C atoms and chains become graphite, so any other fragments can jam the face, and delay that by over 100 K. Near or below the simulated amounts of C*, DFT's layers rebuild the face or react, so their saturation is unsure, and a real face may go on reacting.", "rev-vdW-DF2": 0.0, "r²SCAN+rVV10": 0.0, "optB88-vdW": 0.0, "RPBE": 0.0}, {"member": "Mo(111)", "note": "The precursor's carbon has no sink in the model's main runs, so any that stays shuts the face, and limits the growth by assumption. A lack of deposition by the precursor alone, or a window's upper end, is therefore no sign that it's stable. In the other limit, if its carbon can also become graphite with no barrier, which may be too easy, the precursor alone first goes on depositing at 225 °C in rev-vdW-DF2. Only bare C atoms and chains become graphite, so any other fragments can jam the face, and delay that by over 100 K. Near or below the simulated amounts of N*, DFT's layers rebuild the face or react, so their saturation is unsure, and a real face may go on reacting.", "rev-vdW-DF2": 0.0, "r²SCAN+rVV10": 0.0, "optB88-vdW": 0.0, "RPBE": 0.0}, {"member": "Mo(321)", "note": "In the model all sites are alike, and each fragment and top has the best place that was found, so on this face every site can act as the step's edge, and the terraces have no paths of their own. The precursor's carbon has no sink in the model's main runs, so any that stays shuts the face, and limits the growth by assumption. A lack of deposition by the precursor alone, or a window's upper end, is therefore no sign that it's stable. In the other limit, if its carbon can also become graphite with no barrier, which may be too easy, the precursor alone first goes on depositing at 325 °C in rev-vdW-DF2. Only bare C atoms and chains become graphite, so any other fragments can jam the face, and delay that by over 100 K. Near or below the simulated amounts of C* and N*, DFT's layers rebuild the face or react, so their saturation is unsure, and a real face may go on reacting.", "rev-vdW-DF2": 0.0, "r²SCAN+rVV10": 0.0, "optB88-vdW": 0.0, "RPBE": 0.0}, {"member": "β-Mo₂N(001)", "note": "On a nitride the model has only some of the states through which a real cycle may run, and the metal has to lose its halogens and organic ligands before it joins the film. That can decide the outcome, so a lack of growth may be false. In rev-vdW-DF2 a deposit of another composition grows at 400 to 650 °C, which doesn't count as the film. At 400 °C the solids gain 1.0 N for each Mo. The precursor's carbon has no sink in the model's main runs, so any that stays shuts the face, and limits the growth by assumption. A lack of deposition by the precursor alone, or a window's upper end, is therefore no sign that it's stable. In the other limit, if its carbon can also become graphite with no barrier, which may be too easy, the precursor alone first goes on depositing at 425 °C in rev-vdW-DF2. Only bare C atoms and chains become graphite, so any other fragments can jam the face, and delay that by over 100 K. Near or below the simulated amounts of C* and N*, DFT's layers rebuild the face or react, so their saturation is unsure, and a real face may go on reacting.", "rev-vdW-DF2": 0.0, "r²SCAN+rVV10": 0.0, "optB88-vdW": 0.0, "RPBE": 0.0}], "agreement": {"margin": 25.0, "all methods but RPBE": {"on_each_member's_sign": {"agree": 0, "disagree": 0, "too_close_to_tell": 4}, "on_each_pair's_order": {"agree": 0, "disagree": 0, "too_close_to_tell": 6}}, "all methods": {"on_each_member's_sign": {"agree": 0, "disagree": 0, "too_close_to_tell": 4}, "on_each_pair's_order": {"agree": 0, "disagree": 0, "too_close_to_tell": 6}}, "r²SCAN+rVV10 against rev-vdW-DF2": {"on_each_member's_sign": {"agree": 0, "disagree": 0, "too_close_to_tell": 4}, "on_each_pair's_order": {"agree": 0, "disagree": 0, "too_close_to_tell": 6}, "mean_difference": 0.0, "mean_absolute_difference_as_percent_of_the_mean_size": null, "mean_absolute_difference_in_changes_between_members_as_percent_of_their_mean_size": null}, "optB88-vdW against rev-vdW-DF2": {"on_each_member's_sign": {"agree": 0, "disagree": 0, "too_close_to_tell": 4}, "on_each_pair's_order": {"agree": 0, "disagree": 0, "too_close_to_tell": 6}, "mean_difference": 0.0, "mean_absolute_difference_as_percent_of_the_mean_size": null, "mean_absolute_difference_in_changes_between_members_as_percent_of_their_mean_size": null}, "RPBE against rev-vdW-DF2": {"on_each_member's_sign": {"agree": 0, "disagree": 0, "too_close_to_tell": 4}, "on_each_pair's_order": {"agree": 0, "disagree": 0, "too_close_to_tell": 6}, "mean_difference": 0.0, "mean_absolute_difference_as_percent_of_the_mean_size": null, "mean_absolute_difference_in_changes_between_members_as_percent_of_their_mean_size": null}}}]}